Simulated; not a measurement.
{"series": "Interstitials diffusing along the Σ5 (310)[001] symmetric tilt boundary of RuAl (CsCl type)", "what_changes": "the moving element", "about": "These values are gathered from the members' own records, and the series may have further members that aren't given here. A pair of members is compared in the methods that have both. The methods disagree on it if two put it in opposite orders, each by more than any stated margin, and it's otherwise too close to tell if one is within that margin. Signs are counted likewise. A percentage is null where the mean size is within the margin. Agreement between methods doesn't show that they're right.", "quantities": [{"quantity": "migration barrier in the easiest direction, in eV", "methods_and_checks": ["r²SCAN forms and saddles in the DFT code, from a learned potential's search, with the other methods as single points on those structures, scaled to their own lattices. They're at 0 K, with one defect in a small periodic cell. Each migration barrier counts from the lowest state in its own cell, so a boundary that binds the mover can have a higher one than the crystal and still carry more. A migration barrier leaves out the cost of forming the defect. Antisites weren't sought beside a guest, while one of the host's own defects stands for any small group that was found with that atom less or more. Too few measurements could be compared to pass or fail our migration barriers in conducting compounds. The mean error of r²SCAN was 1.56 eV for 3 loosely measured activation energies of guests in films of TiN (205% of their size, with all of ours too high). Such measurements disagree widely, and a film may have open gaps between its grains."], "members": [{"member": "H as an interstitial", "r²SCAN": 0.37, "PBEsol": 0.36, "RPBE": 0.35}, {"member": "B as an interstitial", "r²SCAN": 0.34, "PBEsol": 0.32, "RPBE": 0.28}, {"member": "C as an interstitial", "r²SCAN": 0.52, "PBEsol": 0.51, "RPBE": 0.46}, {"member": "N as an interstitial", "r²SCAN": 0.99, "PBEsol": 0.88, "RPBE": 0.87}, {"member": "O as an interstitial", "r²SCAN": 0.83, "PBEsol": 0.65, "RPBE": 0.62}, {"member": "F as an interstitial", "r²SCAN": 0.29, "PBEsol": 0.14, "RPBE": 0.23}, {"member": "the Al interstitial", "note": "In the perfect crystal its lowest form is Al on Ru and what that has displaced, which in r²SCAN is 0.44 eV under the lowest listed one with no antisite. For the Al interstitial, at the boundary: in its lowest form the two sides have sheared by 0.4 Å, which one defect couldn't do to a wide boundary, so its energy depends on the cell's coverage.", "r²SCAN": 1.71, "PBEsol": 2.02, "RPBE": 1.76}, {"member": "the Ru interstitial", "note": "For the Ru interstitial, at the boundary: its highest hop along [001] moves 5 atoms at once, by 6.9 Å in all, in a cell only 8.9 Å wide, so its barrier may depend on that width.", "r²SCAN": 0.58, "PBEsol": 0.44, "RPBE": 0.44}], "agreement": {"margin": 0.05, "all methods": {"on_each_member's_sign": {"agree": 8, "disagree": 0}, "on_each_pair's_order": {"agree": 25, "disagree": 1, "too_close_to_tell": 2}}, "PBEsol against r²SCAN": {"on_each_member's_sign": {"agree": 8, "disagree": 0}, "on_each_pair's_order": {"agree": 25, "disagree": 1, "too_close_to_tell": 2}, "mean_difference": -0.0387, "mean_absolute_difference_as_percent_of_the_mean_size": 16.5, "mean_absolute_difference_in_changes_between_members_as_percent_of_their_mean_size": 31.5}, "RPBE against r²SCAN": {"on_each_member's_sign": {"agree": 8, "disagree": 0}, "on_each_pair's_order": {"agree": 25, "disagree": 0, "too_close_to_tell": 3}, "mean_difference": -0.0775, "mean_absolute_difference_as_percent_of_the_mean_size": 12.8, "mean_absolute_difference_in_changes_between_members_as_percent_of_their_mean_size": 17.8}}}, {"quantity": "segregation energy of the lowest state, in eV (negative where it's bound)", "methods_and_checks": [{"for": ["H as an interstitial", "B as an interstitial", "C as an interstitial", "N as an interstitial", "O as an interstitial", "F as an interstitial", "the Ru interstitial"], "about": "r²SCAN forms and saddles in the DFT code, from a learned potential's search, with the other methods as single points on those structures, scaled to their own lattices. They're at 0 K, with one defect in a small periodic cell. Each migration barrier counts from the lowest state in its own cell, so a boundary that binds the mover can have a higher one than the crystal and still carry more. A migration barrier leaves out the cost of forming the defect. Antisites weren't sought beside a guest, while one of the host's own defects stands for any small group that was found with that atom less or more. Too few measurements could be compared to pass or fail our migration barriers in conducting compounds. The mean error of r²SCAN was 1.56 eV for 3 loosely measured activation energies of guests in films of TiN (205% of their size, with all of ours too high). Such measurements disagree widely, and a film may have open gaps between its grains."}, {"for": ["the Al interstitial"], "about": "r²SCAN forms and saddles in the DFT code, from a learned potential's search, with the other methods as single points on those structures, scaled to their own lattices. They're at 0 K, with one defect in a small periodic cell. Each migration barrier counts from the lowest state in its own cell, so a boundary that binds the mover can have a higher one than the crystal and still carry more. A migration barrier leaves out the cost of forming the defect. Antisites weren't sought beside a guest, while one of the host's own defects stands for any small group that was found with that atom less or more. Too few measurements could be compared to pass or fail our migration barriers in conducting compounds. The mean error of r²SCAN was 1.56 eV for 3 loosely measured activation energies of guests in films of TiN (205% of their size, with all of ours too high). Such measurements disagree widely, and a film may have open gaps between its grains. The perfect crystal's energy, from which a segregation energy counts, is corrected to a cell of 432 sites, by r²SCAN's change there, in every method. "}], "members": [{"member": "H as an interstitial", "r²SCAN": -0.45, "PBEsol": -0.51, "RPBE": -0.46}, {"member": "B as an interstitial", "r²SCAN": -1.35, "PBEsol": -1.41, "RPBE": -1.28}, {"member": "C as an interstitial", "r²SCAN": -0.81, "PBEsol": -0.86, "RPBE": -0.81}, {"member": "N as an interstitial", "r²SCAN": -0.65, "PBEsol": -0.69, "RPBE": -0.73}, {"member": "O as an interstitial", "r²SCAN": -1.69, "PBEsol": -1.74, "RPBE": -1.74}, {"member": "F as an interstitial", "r²SCAN": -2.62, "PBEsol": -2.71, "RPBE": -2.62}, {"member": "the Al interstitial", "note": "In the perfect crystal its lowest form is Al on Ru and what that has displaced, which in r²SCAN is 0.44 eV under the lowest listed one with no antisite. For the Al interstitial, at the boundary: in its lowest form the two sides have sheared by 0.4 Å, which one defect couldn't do to a wide boundary, so its energy depends on the cell's coverage. For the Al interstitial, in the perfect crystal: its lowest form has an atom on another element's site, and might come apart. For the Al interstitial, in the perfect crystal: its route in any direction passes a form with an atom on another element's site, and such routes weren't sought systematically.", "r²SCAN": -3.71, "PBEsol": -4.42, "RPBE": -3.94}, {"member": "the Ru interstitial", "note": "For the Ru interstitial, at the boundary: its highest hop along [001] moves 5 atoms at once, by 6.9 Å in all, in a cell only 8.9 Å wide, so its barrier may depend on that width.", "r²SCAN": -3.29, "PBEsol": -3.8, "RPBE": -3.41}], "agreement": {"margin": 0.05, "all methods": {"on_each_member's_sign": {"agree": 8, "disagree": 0}, "on_each_pair's_order": {"agree": 28, "disagree": 0}}, "PBEsol against r²SCAN": {"on_each_member's_sign": {"agree": 8, "disagree": 0}, "on_each_pair's_order": {"agree": 28, "disagree": 0}, "mean_difference": -0.196, "mean_absolute_difference_as_percent_of_the_mean_size": 10.8, "mean_absolute_difference_in_changes_between_members_as_percent_of_their_mean_size": 17.0}, "RPBE against r²SCAN": {"on_each_member's_sign": {"agree": 8, "disagree": 0}, "on_each_pair's_order": {"agree": 28, "disagree": 0}, "mean_difference": -0.0525, "mean_absolute_difference_as_percent_of_the_mean_size": 3.8, "mean_absolute_difference_in_changes_between_members_as_percent_of_their_mean_size": 7.1}}}, {"quantity": "migration barrier in the easiest direction less the perfect crystal's, in eV", "methods_and_checks": ["r²SCAN forms and saddles in the DFT code, from a learned potential's search, with the other methods as single points on those structures, scaled to their own lattices. They're at 0 K, with one defect in a small periodic cell. Each migration barrier counts from the lowest state in its own cell, so a boundary that binds the mover can have a higher one than the crystal and still carry more. A migration barrier leaves out the cost of forming the defect. Antisites weren't sought beside a guest, while one of the host's own defects stands for any small group that was found with that atom less or more. Too few measurements could be compared to pass or fail our migration barriers in conducting compounds. The mean error of r²SCAN was 1.56 eV for 3 loosely measured activation energies of guests in films of TiN (205% of their size, with all of ours too high). Such measurements disagree widely, and a film may have open gaps between its grains."], "members": [{"member": "H as an interstitial", "r²SCAN": 0.18, "PBEsol": 0.18, "RPBE": 0.16}, {"member": "B as an interstitial", "r²SCAN": -1.04, "PBEsol": -1.04, "RPBE": -1.02}, {"member": "C as an interstitial", "r²SCAN": -1.2, "PBEsol": -1.21, "RPBE": -1.09}, {"member": "N as an interstitial", "r²SCAN": -0.98, "PBEsol": -0.92, "RPBE": -0.77}, {"member": "O as an interstitial", "r²SCAN": -0.77, "PBEsol": -0.73, "RPBE": -0.64}, {"member": "F as an interstitial", "r²SCAN": 0.17, "PBEsol": 0.02, "RPBE": 0.13}, {"member": "the Al interstitial", "note": "In the perfect crystal its lowest form is Al on Ru and what that has displaced, which in r²SCAN is 0.44 eV under the lowest listed one with no antisite. For the Al interstitial, at the boundary: in its lowest form the two sides have sheared by 0.4 Å, which one defect couldn't do to a wide boundary, so its energy depends on the cell's coverage. For the Al interstitial, in the perfect crystal: its lowest form has an atom on another element's site, and might come apart. For the Al interstitial, in the perfect crystal: its route in any direction passes a form with an atom on another element's site, and such routes weren't sought systematically.", "r²SCAN": 1.17, "PBEsol": 1.69, "RPBE": 1.38}, {"member": "the Ru interstitial", "note": "For the Ru interstitial, at the boundary: its highest hop along [001] moves 5 atoms at once, by 6.9 Å in all, in a cell only 8.9 Å wide, so its barrier may depend on that width.", "r²SCAN": 0.51, "PBEsol": 0.37, "RPBE": 0.38}], "agreement": {"margin": 0.05, "all methods": {"on_each_member's_sign": {"agree": 7, "disagree": 0, "too_close_to_tell": 1}, "on_each_pair's_order": {"agree": 27, "disagree": 0, "too_close_to_tell": 1}}, "PBEsol against r²SCAN": {"on_each_member's_sign": {"agree": 7, "disagree": 0, "too_close_to_tell": 1}, "on_each_pair's_order": {"agree": 27, "disagree": 0, "too_close_to_tell": 1}, "mean_difference": 0.04, "mean_absolute_difference_as_percent_of_the_mean_size": 15.3, "mean_absolute_difference_in_changes_between_members_as_percent_of_their_mean_size": 20.3}, "RPBE against r²SCAN": {"on_each_member's_sign": {"agree": 8, "disagree": 0}, "on_each_pair's_order": {"agree": 27, "disagree": 0, "too_close_to_tell": 1}, "mean_difference": 0.0612, "mean_absolute_difference_as_percent_of_the_mean_size": 14.5, "mean_absolute_difference_in_changes_between_members_as_percent_of_their_mean_size": 14.5}}}, {"quantity": "activation energy of that mover's dilute flux in the easiest direction less the perfect crystal's, in eV (with the segregation energy counted)", "methods_and_checks": [{"for": ["H as an interstitial", "B as an interstitial", "C as an interstitial", "N as an interstitial", "O as an interstitial", "F as an interstitial", "the Ru interstitial"], "about": "r²SCAN forms and saddles in the DFT code, from a learned potential's search, with the other methods as single points on those structures, scaled to their own lattices. They're at 0 K, with one defect in a small periodic cell. Each migration barrier counts from the lowest state in its own cell, so a boundary that binds the mover can have a higher one than the crystal and still carry more. A migration barrier leaves out the cost of forming the defect. Antisites weren't sought beside a guest, while one of the host's own defects stands for any small group that was found with that atom less or more. Too few measurements could be compared to pass or fail our migration barriers in conducting compounds. The mean error of r²SCAN was 1.56 eV for 3 loosely measured activation energies of guests in films of TiN (205% of their size, with all of ours too high). Such measurements disagree widely, and a film may have open gaps between its grains."}, {"for": ["the Al interstitial"], "about": "r²SCAN forms and saddles in the DFT code, from a learned potential's search, with the other methods as single points on those structures, scaled to their own lattices. They're at 0 K, with one defect in a small periodic cell. Each migration barrier counts from the lowest state in its own cell, so a boundary that binds the mover can have a higher one than the crystal and still carry more. A migration barrier leaves out the cost of forming the defect. Antisites weren't sought beside a guest, while one of the host's own defects stands for any small group that was found with that atom less or more. Too few measurements could be compared to pass or fail our migration barriers in conducting compounds. The mean error of r²SCAN was 1.56 eV for 3 loosely measured activation energies of guests in films of TiN (205% of their size, with all of ours too high). Such measurements disagree widely, and a film may have open gaps between its grains. The perfect crystal's energy, from which a segregation energy counts, is corrected to a cell of 432 sites, by r²SCAN's change there, in every method. "}], "members": [{"member": "H as an interstitial", "r²SCAN": -0.27, "PBEsol": -0.33, "RPBE": -0.3}, {"member": "B as an interstitial", "r²SCAN": -2.38, "PBEsol": -2.45, "RPBE": -2.29}, {"member": "C as an interstitial", "r²SCAN": -2.02, "PBEsol": -2.08, "RPBE": -1.9}, {"member": "N as an interstitial", "r²SCAN": -1.63, "PBEsol": -1.61, "RPBE": -1.5}, {"member": "O as an interstitial", "r²SCAN": -2.46, "PBEsol": -2.48, "RPBE": -2.38}, {"member": "F as an interstitial", "r²SCAN": -2.45, "PBEsol": -2.69, "RPBE": -2.49}, {"member": "the Al interstitial", "note": "In the perfect crystal its lowest form is Al on Ru and what that has displaced, which in r²SCAN is 0.44 eV under the lowest listed one with no antisite. For the Al interstitial, at the boundary: in its lowest form the two sides have sheared by 0.4 Å, which one defect couldn't do to a wide boundary, so its energy depends on the cell's coverage. For the Al interstitial, in the perfect crystal: its lowest form has an atom on another element's site, and might come apart. For the Al interstitial, in the perfect crystal: its route in any direction passes a form with an atom on another element's site, and such routes weren't sought systematically.", "r²SCAN": -2.54, "PBEsol": -2.73, "RPBE": -2.56}, {"member": "the Ru interstitial", "note": "For the Ru interstitial, at the boundary: its highest hop along [001] moves 5 atoms at once, by 6.9 Å in all, in a cell only 8.9 Å wide, so its barrier may depend on that width.", "r²SCAN": -2.79, "PBEsol": -3.44, "RPBE": -3.04}], "agreement": {"margin": 0.05, "all methods": {"on_each_member's_sign": {"agree": 8, "disagree": 0}, "on_each_pair's_order": {"agree": 25, "disagree": 0, "too_close_to_tell": 3}}, "PBEsol against r²SCAN": {"on_each_member's_sign": {"agree": 8, "disagree": 0}, "on_each_pair's_order": {"agree": 25, "disagree": 0, "too_close_to_tell": 3}, "mean_difference": -0.159, "mean_absolute_difference_as_percent_of_the_mean_size": 7.9, "mean_absolute_difference_in_changes_between_members_as_percent_of_their_mean_size": 26.3}, "RPBE against r²SCAN": {"on_each_member's_sign": {"agree": 8, "disagree": 0}, "on_each_pair's_order": {"agree": 27, "disagree": 0, "too_close_to_tell": 1}, "mean_difference": 0.01, "mean_absolute_difference_as_percent_of_the_mean_size": 4.6, "mean_absolute_difference_in_changes_between_members_as_percent_of_their_mean_size": 16.6}}}]}